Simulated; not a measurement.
{"formula": "Ta3S5", "space_group": "P1", "property": "plasma frequency and Fermi velocity", "method": {"name": "r²SCAN", "program": "The DFT code and BoltzTraP2 26.3.1", "known_error": "In our tests on 28 metals, its plasma frequencies missed the measured ones by 13% in the median and were mostly too high, most of all in the magnets Fe and FeSn, at 1.7 and 2.6 times the measured."}, "caution": "Some of these results are doubtful; see the notes after them.", "values": {"plasma_frequency_eV": null, "rms_fermi_velocity_1e5_m_per_s": null, "resistivity_times_mean_free_path_1e-16_ohm_m2": null}, "structure": {"cell": {"a": 5.796, "b": 7.132, "c": 7.892, "alpha": 108.35, "beta": 97.2, "gamma": 105.59}, "sites": [["Ta", "1a", 0, 0, 0], ["Ta", "1a", 0.0738, 0.3142, 0.7801], ["Ta", "1a", 0.1975, 0.3949, 0.3997], ["Ta", "1a", 0.4051, 0.7927, 0.7963], ["Ta", "1a", 0.5999, 0.1948, 0.1924], ["Ta", "1a", 0.8027, 0.5905, 0.5953], ["S", "1a", 0.0356, 0.6508, 0.9099], ["S", "1a", 0.1033, 0.9507, 0.6906], ["S", "1a", 0.2348, 0.0425, 0.2973], ["S", "1a", 0.3031, 0.3566, 0.093], ["S", "1a", 0.4509, 0.4371, 0.7017], ["S", "1a", 0.5007, 0.7469, 0.4939], ["S", "1a", 0.6342, 0.8428, 0.0991], ["S", "1a", 0.7022, 0.1538, 0.8893], ["S", "1a", 0.8193, 0.2231, 0.4875], ["S", "1a", 0.903, 0.5516, 0.2956]], "relaxed_in": "r²SCAN", "starting_structure": "a guess, made by putting other elements into another crystal's structure, and relaxing or resizing it with learned potentials"}, "ground_state": {"method": "r²SCAN", "program": "dft", "energy_above_hull_meV_per_atom": 0, "magnetic_order": "none"}, "notes_on_the_results": {"notes": ["BoltzTraP2 interpolated the bands from 1042 irreducible k-points. The sums over the Fermi surface are at 300 K, without spin–orbit coupling. The plasma frequency is Drude's, unscreened. All electrons are taken to have one mean free path λ, which isn't calculated. Correlations that make electrons heavier are left out. The figures below failed a check, so they are only a guide, and aren't given as values.", "The plasma frequency is 0.54 eV at 33° from the normal to the bc plane, 0.50 at 49° from the normal to the ab plane and 0.43 at 34° from b, with a root mean square of 0.49. The root-mean-square velocity is 2.07 × 10⁵ m/s.", "The resistivity times λ is 375 × 10⁻¹⁶ Ω m² at 31° from the normal to the bc plane, 433 at 43° from the normal to the ab plane and 556 at 28° from b, with a harmonic mean of 443.", "These figures aren't quite converged: between the two densest k-meshes that were used, the lowest, the middle and the highest plasma frequency differ by 0.03, 0.02 and 0.02 eV, and their root mean square by 5%.", "These figures fail our check of the slopes at some points, where the interpolated ones are about 6% too shallow.", "The remaining notes are on the crystal's structure and ground state.", "The ground state's bands, in r²SCAN, touch or overlap only slightly, and that functional can close a real gap."]}, "run_times": {"this_property": ["r²SCAN single point with band energies, 5 runs (16 atoms, 175 k-points): from 33 s (bands at 141 k-points) to 2.3 min (bands at 1,042 k-points) on 16 vCPUs (AMD EPYC), summing to 5.9 min.", "BoltzTraP2, band interpolation and Boltzmann transport, 3 runs (16 atoms, 4 bands): from 2 s (141 irreducible k-points) to 6 s (1,042 irreducible k-points) on 4 vCPUs (Intel Xeon), summing to 11 s.", "Together these used 96 vCPU-minutes."]}}